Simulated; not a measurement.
{"formula": "Cs4SrGe3Se9", "space_group": "R3", "property": "Bader charges", "method": {"name": "r²SCAN+rVV10, with Bader's analysis of the density", "program": "our DFT code", "known_error": "In our tests on over 100 crystals, our DFT code's and VASP's mean charges of an element differed by 0.01 e in the median, and by about 0.3 e at most, in perchlorates, where our DFT code's match a calculation with all the electrons."}, "notes": ["Sites are numbered by element in the order of the structure's list, and are given only where an element's atoms differ by 0.05 e or more.", "A Bader charge is not an oxidation state: in a salt it's usually smaller, and in an alloy it also counts how the atoms share the space.", "Our own script averages the atoms' charges, and gives any maximum of the density on a bond between two like atoms of a non-metal or metalloid to those atoms.", "The remaining notes are on the crystal's structure and ground state.", "The gap in r²SCAN+rVV10 is typically 20 to 30% too narrow, by our tests."], "structure": {"cell": {"a": 14.29, "c": 9.449}, "sites": [["Cs", "3a", 0, 0, 0], ["Cs", "9b", 0.0031, 0.4424, 0.3245], ["Sr", "3a", 0, 0, 0.4611], ["Ge", "9b", 0.0103, 0.5732, 0.9266], ["Se", "9b", 0.0169, 0.5937, 0.673], ["Se", "9b", 0.0459, 0.2033, 0.2899], ["Se", "9b", 0.1763, 0.1217, 0.6896]], "relaxed_in": "r²SCAN+rVV10", "starting_structure": "a guess, made by putting other elements into another crystal's structure, and relaxing or resizing it with learned potentials"}, "values": {"mean_charges_e": {"Cs": 0.79, "Sr": 1.53, "Ge": 1.03, "Se": -0.86}, "charges_of_unlike_sites_e": {"Se1": -0.69, "Se2": -0.95, "Se3": -0.96}, "mean_basin_volumes_Å3": {"Cs": 38.0, "Sr": 19.9, "Ge": 15.9, "Se": 37.5}}, "ground_state": {"method": "r²SCAN+rVV10", "program": "our DFT code", "energy_above_hull_meV_per_atom": 0, "magnetic_order": "none"}, "run_times": {"this_property": ["Our DFT code, r²SCAN+rVV10 single point with Bader charges (17 atoms, 80 k-points): 46 s on 16 vCPUs (Intel Xeon)."]}}